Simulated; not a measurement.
{"series": "Adsorption of the compounds MH4 on Si₀.₅Ge₀.₅(100), with OH on each dimer's Si and H on its Ge, on alternate sides of the row", "what_changes": "the central atom M", "about": "These values are gathered from the members' own records, and the series may have further members that aren't given here. A pair of members is compared in the methods that have both. The methods disagree on it if two put it in opposite orders, each by more than any stated margin, and it's otherwise too close to tell if one is within that margin. Signs are counted likewise. A percentage is null where the mean size is within the margin. Agreement between methods doesn't show that they're right.", "quantities": [{"quantity": "adsorption energy, in eV", "methods_and_checks": ["Plane-wave PAW DFT, with one adsorbate in a periodic slab's cell. A learned potential proposed the poses, r²SCAN+rVV10 relaxed the best, and the other functionals took its lowest structure, which they relaxed again on metals and left as it was elsewhere, so another form may be lower in them. Each value is for the lowest structure found in which the adsorbate stays whole, counted from the clean slab and the free adsorbate, and is negative for binding. A member that reacted in every start, or in effect in its lowest structure, is missing. Reactions weren't searched for and no barrier was calculated, so a member with no remark on a lower product may be only metastable too. Members can also differ in their cell, as each one's coverage shows, and unlike surfaces in their slab's thickness and in how fully they're ended."], "members": [{"member": "CH4", "note": "0.8 per nm²; no bond to the surface; its class is unchecked against measurements", "r²SCAN+rVV10": -0.17, "rev-vdW-DF2": -0.14, "RPBE-D3": -0.15, "HSE06-D3": -0.18, "ωB97M-V": -0.17}, {"member": "SiH4", "note": "0.8 per nm²; no bond to the surface; its class is unchecked against measurements", "r²SCAN+rVV10": -0.29, "rev-vdW-DF2": -0.27, "RPBE-D3": -0.24, "HSE06-D3": -0.37, "ωB97M-V": -0.35}, {"member": "GeH4", "note": "0.8 per nm²; no bond to the surface; its class is unchecked against measurements", "r²SCAN+rVV10": -0.27, "rev-vdW-DF2": -0.24, "RPBE-D3": -0.23, "HSE06-D3": -0.36, "ωB97M-V": -0.33}], "agreement": {"margin": 0.05, "all methods": {"on_each_member's_sign": {"agree": 3, "disagree": 0}, "on_each_pair's_order": {"agree": 2, "disagree": 0, "too_close_to_tell": 1}}, "rev-vdW-DF2 against r²SCAN+rVV10": {"on_each_member's_sign": {"agree": 3, "disagree": 0}, "on_each_pair's_order": {"agree": 2, "disagree": 0, "too_close_to_tell": 1}, "mean_difference": 0.0267, "mean_absolute_difference_as_percent_of_the_mean_size": 11.0, "mean_absolute_difference_in_changes_between_members_as_percent_of_their_mean_size": 8.3}, "RPBE-D3 against r²SCAN+rVV10": {"on_each_member's_sign": {"agree": 3, "disagree": 0}, "on_each_pair's_order": {"agree": 2, "disagree": 0, "too_close_to_tell": 1}, "mean_difference": 0.0367, "mean_absolute_difference_as_percent_of_the_mean_size": 15.1, "mean_absolute_difference_in_changes_between_members_as_percent_of_their_mean_size": 25.0}, "HSE06-D3 against r²SCAN+rVV10": {"on_each_member's_sign": {"agree": 3, "disagree": 0}, "on_each_pair's_order": {"agree": 2, "disagree": 0, "too_close_to_tell": 1}, "mean_difference": -0.06, "mean_absolute_difference_as_percent_of_the_mean_size": 24.7, "mean_absolute_difference_in_changes_between_members_as_percent_of_their_mean_size": 66.7}, "ωB97M-V against r²SCAN+rVV10": {"on_each_member's_sign": {"agree": 3, "disagree": 0}, "on_each_pair's_order": {"agree": 2, "disagree": 0, "too_close_to_tell": 1}, "mean_difference": -0.04, "mean_absolute_difference_as_percent_of_the_mean_size": 16.4, "mean_absolute_difference_in_changes_between_members_as_percent_of_their_mean_size": 50.0}}}]}